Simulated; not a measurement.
{"formula": "Ti4Sn(PO4)6", "space_group": "R-3", "property": "effective masses", "method": {"name": "r²SCAN without spin–orbit coupling or phonons, as the bare bands' conductivity masses, averaged over each edge's carriers at 300 K", "program": "The DFT code and BoltzTraP2 26.3.1"}, "notes": ["A carrier's mass is the harmonic mean over directions.", "The distance to the next band is the least at one k-point, among the states within 0.1 eV of the edge.", "A density-of-states mass gives the effective density of states at 300 K, and can lie under the conductivity mass where a band isn't parabolic.", "Coordinates of k are in the reciprocal axes of the conventional cell.", "The remaining notes are on the crystal's structure and ground state.", "The gap in r²SCAN is typically 20 to 30% too narrow, by our tests."], "caution": "Some of these results are doubtful; see the notes after them.", "values": {"electron_mass_mₑ": 17, "electron_masses_by_direction_mₑ": {"in the ab plane": 28, "along c": 9.6}, "electron_density_of_states_mass_mₑ": 22, "effective_density_of_conduction_states_at_300_K_per_cm3": 2.5e+21, "conduction_bottom_at": "near k = (0.63, −0.47, 0.55)", "distance_to_the_next_conduction_band_eV": 0.0, "hole_mass_mₑ": 7.3, "hole_masses_by_direction_mₑ": {"in the ab plane": 8.9, "along c": 5.4}, "hole_density_of_states_mass_mₑ": 4.6, "effective_density_of_valence_states_at_300_K_per_cm3": 2.5e+20, "valence_top_at": "zone-boundary point k = (0, 0, 1.5)", "distance_to_the_next_valence_band_eV": 0.37}, "structure": {"cell": {"a": 8.359, "c": 22.544}, "sites": [["Ti", "6c", 0, 0, 0.1492], ["Ti", "6c", 0, 0, 0.3555], ["Sn", "3a", 0, 0, 0], ["P", "18f", 0.0037, 0.2856, 0.7479], ["O", "18f", 0.0102, 0.1855, 0.09], ["O", "18f", 0.0118, 0.8172, 0.194], ["O", "18f", 0.0684, 0.2169, 0.4013], ["O", "18f", 0.0729, 0.2158, 0.697]], "relaxed_in": "r²SCAN", "starting_structure": "a guess, made by putting other elements into another crystal's structure, and relaxing or resizing it with learned potentials"}, "ground_state": {"method": "r²SCAN", "program": "dft", "energy_above_hull_meV_per_atom": 0, "magnetic_order": "none"}, "notes_on_the_results": {"on_the_method": {"known_error": "We have no test on bands as narrow as its electrons' and holes', whose masses depend strongly on the functional, and whose real carriers often hop as small polarons."}}, "run_times": {"this_property": ["r²SCAN single point with band energies, 4 runs (35 atoms, 25 k-points): from 11 s (bands at 23 k-points) to 74 s (bands at 320 k-points) on 16 vCPUs (AMD EPYC), summing to 3.0 min.", "r²SCAN single point with band energies, 2 runs (35 atoms, 25 k-points): 18 s (bands at 3 k-points) and 21 s (bands at 1 k-point) on 4 vCPUs.", "BoltzTraP2, band interpolation and Boltzmann transport (35 atoms, 15 bands, 170 irreducible k-points): 5 s on 4 vCPUs (Intel Xeon).", "Together these used 51 vCPU-minutes."]}}